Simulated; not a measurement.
{"material": "R-3m CuRhO₂(10-14) on I4/mmm Ca₄As₂O(001)", "family": "junctions of semiconductors and insulators", "design": {"substrate": "Ca4As2O", "film": "CuRhO2", "fit": 1}, "method": "One abrupt interface between two stoichiometric slabs in vacuum, at 0 K, with the film strained to the substrate. Indices are on the axes of each space group's standard setting. Each crystal was relaxed beforehand in r²SCAN+rVV10 in VASP. The learned potential PET-MAD ranked its faces and endings, and with D3 chose the arrangement, and but for magnetic metals and some other magnets set the film's thinning and inner displacements and each slab's far face, which DFT holds as they are. r²SCAN+rVV10 in our DFT code (PAW, 480 eV, dipole correction) relaxed up to 6 Å on each side of the interface, and the same atoms of each slab alone, for up to three pairs of endings. The values are those of the pair with the highest work of separation less the cost of its two cuts, which is the potential's less what the bare slabs gain in DFT. That pair's bare film is then compared, by its shape, with a table, made once beforehand, of the substrates that this library's calculations relaxed for the same cut of its face. Here the most like of them lies clearly above the lowest in a cell that tiles this one, of those with no more paired anions. So the film is also started from that lowest slab, strained to fit, and relaxed and run in the same way as the search's. It ends 0.39 J/m² lower, so the work of separation, the film's bare levels and the dipole are that film's. The field that carries the film's band edges to the interface in the joined cell is still fitted with the search's own film. Band edges are those of the unstrained bulk crystals in HSE06, plus any spin–orbit shift, lined up by the atoms' potentials in each slab's middle, and followed to the interface along any field there. The spin–orbit shifts of Ca₄As₂O and CuRhO₂ are from r²SCAN in VASP.", "check_against_measurements": {"summary": "The valence offsets were compared with published measurements on 103 pairs, whatever face was measured, and the conduction offsets on 40, many of them derived from measured gaps. They were 0.91 and 0.93 eV off (root mean square). Half of the valence offsets were within 0.38 eV, but 19 missed by over 1 eV, and the worst by 3.9 eV. Sorted afterwards, those with a face that is said to be made neutral by a partly filled plane, or with a warning of a field, did no better than predicting no change, and those with a gap of over 6 eV were about 1.2 eV off. The work and the dipole are unchecked. About a fifth of the library was added after this comparison: most of its magnets, ordered alloys and semimetals, every crystal of over 24 atoms, and those with Pr, Nd or a noble gas.", "properties": {"valence offset": {"bar": "missed, with a mean error in a change of 0.92 eV, against a bar of 0.35 and 1.76 for predicting no change", "least_change_taken_as_resolved": "0.95 eV"}, "conduction offset": {"bar": "missed, with a mean error in a change of 0.70 eV, against a bar of 0.35 and 1.42 for predicting no change", "least_change_taken_as_resolved": "0.95 eV"}}}, "known_limit": "Our DFT code often warns that a k-mesh, which is shifted off Γ, lacks the crystal's symmetry. For 107 bulk crystals with that warning, the HSE06 gaps were within 0.1 eV of VASP's. Its effect on the slabs is untested.", "warnings": ["Nothing tests how far the two crystals would react in time, or whether this interface could be grown. Other faces, endings or oxygen contents can give very different values."], "caution": "Some of these results are doubtful; see the notes after them.", "substrate": {"formula": "Ca4As2O", "space_group": "I4/mmm", "lattice_lengths_A": [4.53, 4.53, 15.358], "face": "(001)", "cells_in_the_ending": 1, "outer_planes_before_relaxing": "Ca, As at 0.5 Å, Ca₂O at 2.6 Å", "on_the_relaxed_bare_face": "each element's outermost atom lies at a depth of 0.0 Å for Ca, 0.4 Å for As and 2.5 Å for O", "hse06_gap_eV": 1.86, "r2scan_rvv10_gap_without_spin_orbit_coupling_eV": 1.55, "spin_orbit_coupling_included": true, "bare_ionisation_energy_eV": 3.91, "bare_electron_affinity_eV": 2.05}, "film": {"formula": "CuRhO2", "space_group": "R-3m", "lattice_lengths_A": [3.072, 3.072, 17.074], "face": "(10-14)", "cells_in_the_ending": 1, "outer_planes_before_relaxing": "O, CuRh at 1.3 Å, O at 2.3 Å, O at 2.6 Å", "on_the_relaxed_bare_face": "each element's outermost atom lies at a depth of 0.0 Å for O, 0.8 Å for Cu and 1.0 Å for Rh", "note": "The lattice lengths are the unstrained crystal's, and the bare levels the strained film's.", "hse06_gap_eV": 2.27, "r2scan_rvv10_gap_without_spin_orbit_coupling_eV": 1.0, "spin_orbit_coupling_included": true, "bare_ionisation_energy_eV": 6.89, "bare_electron_affinity_eV": 4.62}, "fit": "2 cells of CuRhO₂(10-14) on 2 of Ca₄As₂O(001), with [20-2-1] along [1-10], in 41.0 Å² and 122 atoms; the film is strained by +4.3% and −4.5% in the plane and +0.7% along its normal", "values": {"valence_offset_eV": -0.56, "conduction_offset_eV": -0.15, "work_of_separation_J_per_m2": 1.61, "shortest_distance_across_A": 1.92, "interface_dipole_eV": 2.43, "alignment": "between types I and II, as the two conduction edges are nearly level"}, "standard_errors": {}, "definitions": {"valence_offset_eV": "The film's valence edge less the substrate's.", "conduction_offset_eV": "The film's conduction edge less the substrate's.", "work_of_separation_J_per_m2": "The energy to part the interface into two relaxed slabs, with the film still strained.", "shortest_distance_across_A": "The shortest distance between an atom of the substrate and one of the film.", "interface_dipole_eV": "How far joining raises the film's levels against the substrate's, from where a common vacuum level puts them."}, "search": ["the learned potential PET-MAD, with D3's dispersion, relaxed 32 placings, and has a work of separation of 2.16 J/m² for this one, against its own bare slabs", "Ca₄As₂O ends, before relaxing and in one cell of its face, in Ca, As at 0.5 Å, Ca₂O at 2.6 Å", "CuRhO₂ ends, before relaxing and in one cell of its face, in O, CuRh at 1.3 Å, O at 2.3 Å, O at 2.6 Å"], "other_endings": [], "bonding": "shortest distance across 1.92 Å (O–As, the film's atom first); contacts within 1.17 times their covalent radii and 0.7 Å of both atoms' shortest: O–As 2.4 per nm² at 1.92 Å, O–Ca 7.3 per nm² at 2.07–2.40 Å, Cu–As 2.4 per nm² at 2.29 Å, Rh–Ca 2.4 per nm² at 2.78 Å, Cu–Ca 4.9 per nm² at 2.95–3.04 Å", "structure": {"cell_A": [[4.53, 4.53, 0.0], [-4.53, 4.53, 0.0], [0.0, 0.0, 57.6]], "symbols": "Ca As Ca Ca O As Ca Ca As Ca Ca O As Ca Ca As Ca Ca O As Ca Ca As Ca Ca O As Ca Ca As Ca Ca O As Ca Ca As Ca Ca O As Ca O Cu Rh O O Cu Rh O O Cu Rh O O Cu Rh O O Cu Rh O O Cu Rh O O Cu Rh O O Cu Rh O O Cu Rh O O Cu Rh O O Cu Rh O O Cu Rh O O Cu Rh O O Cu Rh O O Cu Rh O O Cu Rh O O Cu Rh O O Cu Rh O O Cu Rh O O Cu Rh O", "substrate_atoms": 42, "positions_from_the_learned_potential_A": [[0.0, 0.0, 6.67], [2.26, 2.26, 7.07], [-2.27, 4.53, 9.18], [-0.0, 2.27, 9.19], [-0.0, 9.06, 9.14], [2.27, 2.27, 11.29], [0.0, 0.0, 11.82], [2.27, 2.27, 14.23], [0.0, 0.0, 14.76], [0.0, 2.27, 16.86], [-2.27, 4.53, 16.86], [2.27, 2.27, 16.86], [4.53, 4.53, 18.96], [2.27, 2.27, 19.49], [0.0, 0.0, 21.91], [2.27, 2.27, 22.44], [-2.3, 4.51, 24.54], [-0.03, 2.22, 24.47], [-0.0, 9.05, 24.19], [2.22, 2.27, 26.57], [-4.36, 4.49, 28.22], [0.0, 4.53, 6.67], [2.26, 6.79, 7.07], [2.26, 4.53, 9.18], [-0.0, 6.8, 9.19], [-0.0, 4.53, 9.14], [2.27, 6.8, 11.29], [0.0, 4.53, 11.82], [-2.27, 2.27, 14.23], [0.0, 4.53, 14.76], [0.0, 6.8, 16.86], [2.27, 4.53, 16.86], [-2.27, 2.27, 16.86], [-0.0, 4.53, 18.96], [-2.27, 2.27, 19.49], [0.0, 4.53, 21.91], [-2.27, 2.27, 22.44], [2.31, 4.56, 24.47], [0.03, 6.83, 24.5], [-0.0, 4.53, 24.43], [-2.27, 2.31, 26.56], [0.21, 4.48, 26.85], [-2.91, 4.67, 50.93], [1.21, 6.52, 49.22], [-1.72, 3.6, 49.89], [-0.02, 5.29, 48.74], [-0.42, 2.62, 48.56], [-3.72, 3.86, 47.47], [-1.48, 6.09, 47.58], [-0.26, 7.31, 46.47], [-0.66, 4.65, 46.33], [-1.7, 3.61, 45.27], [0.57, 5.88, 45.27], [1.8, 7.1, 44.22], [1.42, 4.47, 44.04], [-1.88, 5.69, 42.99], [0.39, 7.96, 43.0], [-2.91, 4.65, 41.95], [1.24, 6.55, 41.77], [0.21, 5.51, 40.72], [-2.06, 3.25, 40.72], [-0.83, 4.47, 39.67], [-1.21, 1.84, 39.5], [0.02, 7.59, 38.45], [-2.24, 5.33, 38.45], [-1.01, 6.56, 37.4], [-1.39, 3.92, 37.22], [-2.42, 2.88, 36.17], [-0.16, 5.15, 36.18], [1.07, 6.37, 35.13], [0.69, 3.74, 34.95], [-2.6, 4.99, 33.83], [-0.34, 7.24, 33.9], [-3.65, 3.92, 32.79], [0.52, 5.82, 32.71], [-0.54, 4.65, 31.88], [1.73, 6.99, 31.56], [-1.51, 3.67, 30.72], [2.38, 5.42, 30.42], [0.03, 6.27, 29.52], [-2.22, 5.28, 29.69], [-0.57, 4.74, 28.74], [-0.64, 2.41, 50.93], [3.47, 4.25, 49.22], [0.55, 1.33, 49.89], [2.25, 3.03, 48.74], [-2.69, 4.89, 48.56], [-1.45, 1.6, 47.47], [0.79, 3.83, 47.58], [2.0, 5.05, 46.47], [1.61, 2.38, 46.33], [0.57, 1.34, 45.27], [2.83, 3.61, 45.27], [4.06, 4.84, 44.22], [-0.84, 6.73, 44.04], [0.39, 3.43, 42.99], [2.65, 5.69, 43.0], [-0.65, 2.39, 41.95], [3.5, 4.28, 41.77], [2.47, 3.24, 40.72], [0.2, 0.98, 40.72], [1.43, 2.21, 39.67], [-3.47, 4.1, 39.5], [2.29, 5.33, 38.45], [0.02, 3.06, 38.45], [1.25, 4.29, 37.4], [0.88, 1.65, 37.22], [-0.16, 0.62, 36.17], [2.1, 2.88, 36.18], [3.33, 4.11, 35.13], [-1.57, 6.0, 34.95], [-0.31, 2.7, 33.82], [1.93, 4.96, 33.9], [-1.39, 1.63, 32.8], [2.74, 3.51, 32.69], [1.61, 2.42, 31.77], [3.93, 4.71, 31.54], [0.63, 1.39, 30.6], [0.31, 7.87, 30.28], [2.43, 6.22, 28.73], [-0.0, 2.99, 29.56], [1.44, 2.02, 28.3]], "relaxed_positions_A": [[0.0, 0.0, 6.67], [2.26, 2.26, 7.07], [-2.27, 4.53, 9.18], [-0.0, 2.27, 9.19], [-0.0, 9.06, 9.14], [2.27, 2.27, 11.29], [0.0, 0.0, 11.82], [2.27, 2.27, 14.23], [0.0, 0.0, 14.76], [0.0, 2.27, 16.86], [-2.27, 4.53, 16.86], [2.27, 2.27, 16.86], [4.53, 4.53, 18.96], [2.27, 2.27, 19.49], [0.0, 0.0, 21.91], [2.27, 2.27, 22.44], [-2.29, 4.52, 24.54], [0.01, 2.23, 24.48], [0.01, 9.05, 24.21], [2.3, 2.32, 26.61], [-4.47, 4.42, 28.17], [0.0, 4.53, 6.67], [2.26, 6.79, 7.07], [2.26, 4.53, 9.18], [-0.0, 6.8, 9.19], [-0.0, 4.53, 9.14], [2.27, 6.8, 11.29], [0.0, 4.53, 11.82], [-2.27, 2.27, 14.23], [0.0, 4.53, 14.76], [0.0, 6.8, 16.86], [2.27, 4.53, 16.86], [-2.27, 2.27, 16.86], [0.0, 4.53, 18.96], [-2.27, 2.27, 19.49], [0.0, 4.53, 21.91], [-2.27, 2.27, 22.44], [2.32, 4.57, 24.46], [0.03, 6.84, 24.51], [0.01, 4.54, 24.43], [-2.25, 2.32, 26.57], [0.23, 4.51, 26.86], [-2.92, 4.66, 50.95], [1.19, 6.51, 49.24], [-1.73, 3.59, 49.9], [-0.03, 5.28, 48.75], [-0.44, 2.61, 48.58], [-3.73, 3.85, 47.49], [-1.5, 6.09, 47.6], [-0.28, 7.3, 46.48], [-0.68, 4.64, 46.34], [-1.71, 3.6, 45.28], [0.55, 5.87, 45.28], [1.78, 7.09, 44.23], [1.4, 4.46, 44.06], [-1.89, 5.68, 43.01], [0.37, 7.95, 43.01], [-2.93, 4.65, 41.96], [1.22, 6.54, 41.78], [0.19, 5.5, 40.73], [-2.08, 3.24, 40.74], [-0.85, 4.46, 39.69], [-1.22, 1.83, 39.51], [0.01, 7.58, 38.46], [-2.26, 5.32, 38.46], [-1.03, 6.55, 37.41], [-1.41, 3.91, 37.24], [-2.44, 2.87, 36.19], [-0.18, 5.14, 36.19], [1.05, 6.37, 35.14], [0.68, 3.73, 34.96], [-2.63, 4.98, 33.86], [-0.36, 7.23, 33.91], [-3.67, 3.92, 32.81], [0.49, 5.8, 32.74], [-0.57, 4.64, 31.91], [1.7, 6.98, 31.59], [-1.52, 3.64, 30.76], [2.33, 5.4, 30.44], [-0.06, 6.24, 29.56], [-2.27, 5.21, 29.68], [-0.61, 4.71, 28.75], [-0.66, 2.4, 50.95], [3.46, 4.24, 49.24], [0.53, 1.33, 49.9], [2.23, 3.02, 48.75], [-2.71, 4.88, 48.58], [-1.47, 1.59, 47.49], [0.77, 3.82, 47.6], [1.99, 5.04, 46.48], [1.59, 2.38, 46.34], [0.55, 1.34, 45.28], [2.82, 3.6, 45.28], [4.05, 4.83, 44.23], [-0.86, 6.72, 44.06], [0.37, 3.42, 43.01], [2.63, 5.68, 43.01], [-0.67, 2.38, 41.96], [3.49, 4.28, 41.78], [2.45, 3.24, 40.73], [0.19, 0.97, 40.74], [1.42, 2.2, 39.69], [-3.49, 4.09, 39.51], [2.27, 5.32, 38.46], [0.0, 3.06, 38.46], [1.23, 4.28, 37.41], [0.86, 1.65, 37.24], [-0.18, 0.61, 36.19], [2.09, 2.87, 36.19], [3.32, 4.1, 35.14], [-1.59, 5.99, 34.96], [-0.34, 2.68, 33.85], [1.91, 4.95, 33.92], [-1.41, 1.61, 32.82], [2.71, 3.49, 32.7], [1.59, 2.4, 31.77], [3.9, 4.7, 31.55], [0.6, 1.37, 30.61], [0.29, 7.86, 30.28], [2.37, 6.26, 28.78], [-0.04, 2.94, 29.54], [1.36, 1.89, 28.24]], "largest_force_eV_per_A": 0.027}, "notes_on_the_results": {"warnings": ["Alone, the slab of CuRhO₂ carries a field, by which its bare levels were moved 0.14 eV.", "Alone, the slab of CuRhO₂ has states deep in its gap, as a face that isn't fully reconstructed does. Its bare levels, the dipole and the work may therefore be far from a real surface's, and so may the line-up where the crystals hardly bond.", "The joined cell has next to no gap in r²SCAN, so the offsets depend on how the states there are filled.", "The joined cell has rearranged, moving an atom of O in CuRhO₂ by 2.2 Å, and another search could end elsewhere.", "The crystals have begun to react or mix, and the values include that. These atoms have lost at least half of their shortest bonds to their own crystal, and are bonded to the other: 1 Ca of Ca₄As₂O (from O to O).", "Alone, the slab of CuRhO₂ has rearranged, moving an atom of O by 2.2 Å. Its bare levels are that slab's, and the work is measured against it.", "The joined cell is the search's own, and wasn't started again from the lower bare film, so it may not be the lowest. A lower one would have a higher work, and could have another line-up and dipole.", "The comparison with measurements had each search's own bare slabs and joined cell, so it doesn't test a work that is found this way."]}, "run_times": ["structure search with the learned potential PET-MAD and D3 (122 atoms): 225 s on 16 vCPUs (AMD EPYC).", "r²SCAN+rVV10 potentials and edges of a bulk crystal in our DFT code, 2 runs (4 to 7 atoms): 5 to 7 s each on 16 vCPUs (AMD EPYC).", "HSE06 band edges of a bulk crystal in our DFT code, 2 runs (4 to 7 atoms): 7 to 9 s each on 16 vCPUs (AMD EPYC).", "r²SCAN+rVV10 relaxation of a slab in our DFT code, 3 runs (42 to 122 atoms): 33 to 739 s each on 16 vCPUs (AMD EPYC, Intel Xeon).", "r²SCAN+rVV10 single point of a slab in our DFT code, 3 runs (42 to 122 atoms): 61 to 280 s each on 16 vCPUs (AMD EPYC, Intel Xeon).", "r²SCAN+rVV10 relaxation of the film that starts from the table's slab in our DFT code (80 atoms): 361 s on 16 vCPUs (Intel Xeon).", "r²SCAN+rVV10 single point of the film that starts from the table's slab in our DFT code (80 atoms): 101 s on 16 vCPUs (Intel Xeon).", "HSE06 band edges of Ca₄As₂O, at listed points and over the zone, in our DFT code (7 atoms): 11 s on 16 vCPUs (AMD EPYC).", "HSE06 band edges of CuRhO₂, at listed points and over the zone, in our DFT code (4 atoms): 11 s on 16 vCPUs (AMD EPYC)."]}